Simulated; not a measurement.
{"property": "the binding of an adsorbed atom to a step, and its effect on the step's energy", "crystal": "fcc Ir", "terrace": "(111)", "step": "the B step (close-packed, with a triangular microfacet)", "guest": "H", "series": ["Adsorbed atoms at the B step (close-packed, with a triangular microfacet) on Ir(111), by the guest", "H adsorbed at steps, by the surface and its step"], "method": "Plane-wave PAW DFT in VASP 6.6.1, in r²SCAN+rVV10, PBEsol and RPBE, with the datasets H and Ir (made for PBE), a cutoff of 400 eV and 0.3 eV of first-order Methfessel–Paxton smearing, from which the energies are extrapolated to none. In rVV10, b is 11.95. PBEsol relaxed the atoms, keeping their symmetry, until no force passed 0.020 eV/Å, with rough real-space projectors and 8 k-points in the whole zone. Each method's energy is a single point on that structure, stretched to the method's own bulk lattice, on 18 k-points in PBEsol and as dense a mesh in the others. The runs have no spin. There is no spin–orbit, zero-point or thermal term. No reconstruction was tried, though some real faces and edges have one. The slab is a (332) vicinal face of 81 atoms, about 5 layers thick with its lowest 39 atoms held, whose terraces are 12.5 Å wide. It has one guest in each 8.1 Å along the steps. All sites share that cell and k-mesh, and the single points have a dipole correction.", "definitions": "The guest was relaxed from 4 hollow, bridge and top sites in the terrace's middle, and from 7 at the step: the hollows beside its edge or its foot, which is the lower terrace's first bare row, and the edge's bridges and tops. Starts that ended alike are listed once, and one that slid to a repeat of a terrace's site nearer to a step is left out, though it can lie lower. Up to three sites at each place, within 0.15 eV of its lowest, then had each method's single point. No vibrations were calculated, so some sites may be saddles. Sites under the surface, at kinks or in place of a host's atom weren't tried, and may lie lower. The binding is the lowest energy in the terrace's middle less the lowest at the step, so a positive one means that the guest gathers at steps. The ratio of occupancies is the Boltzmann factor of that alone, for dilute guests in equilibrium. The change in the step's energy is for moving one guest from the terraces to each 8.1 Å of step. Distances are PBEsol's, with the edge and the terrace's plane taken at the unrelaxed sites, and neighbours' coordinates are along the step, across it towards the lower terrace, and up from the terrace. A change in the work function is from the clean slab's, is converged only to about 0.04 eV, and is left out where a run's density hadn't settled enough for that.", "known_errors": "This method missed our check against 30 observations of whether a guest gathers at steps, which asked it to beat always guessing steps. The sign of r²SCAN+rVV10's binding was right in 27 of the 29 that it was run on, and PBEsol's and RPBE's in 28 of 30, exactly as many as by that guess. Every wrong sign was that of a binding within about 0.06 eV of zero, and r²SCAN+rVV10's for Fe in Pt compared unlike magnetic states. The test is weak: only two of the observed guests stay on terraces, several were seen as rows and not as single atoms, and it doesn't test the binding's size. Those counts are for our usual k-mesh. On a denser one, r²SCAN+rVV10's binding of S on Cu(100) goes from just under zero to 0.02 eV, which makes that sign wrong too. The cell's size is the largest numerical error that we found. In PBEsol tests of guests on Cu, Mo and Ru, terraces about 1.5 times as wide moved the binding by 0.01 to 0.12 eV, which is 5 to 40% of those over 0.1 eV. From five to seven layers, that of Cu in Mo ranged from 0.30 to 0.35 eV. From five to eight, that of In in Cu fell from 0.13 to 0.09 eV, though on a denser k-mesh only from 0.11 to 0.10. Denser meshes moved four guests' bindings by at most 0.02 eV (17%), but that of S on a thinner slab of Cu(100) from 0.03 to 0.06 eV. For 40 guests on Cu and Ag that we chose for their sensitivity to the mesh, one 1.4 times as dense each way as our usual one moved the bindings by a median of 0.03 eV and by at most 0.05 eV, and those over 0.1 eV by 4 to 30%. On Al, a mesh 1.7 times as dense each way as our usual one moved them by up to 0.05 eV, which took that of Ag from 0.25 to 0.20 eV (20%). Relaxing in each method moved those of In and O on Cu, which have no spin, by under 0.01 eV (5%). In r²SCAN+rVV10 it lowered that of Mo in Cu, whose moment differs between methods, by 0.03 eV (19%). Randomly moved starts found no lower site in four cases.", "binding_to_the_step_eV": {"r²SCAN+rVV10": 0.08, "PBEsol": 0.14, "RPBE": 0.08}, "agreement": "The methods agree on its sign, and their range is 63% of their mean.", "lowest_at_the_step": {"r²SCAN+rVV10": "site 5, or site 6, within 0.05 eV", "PBEsol": "site 5", "RPBE": "site 5, or site 6, within 0.05 eV"}, "check_of_the_k_mesh": "On the relaxations' mesh, which is about 1.5 times as coarse each way, PBEsol's binding changes by +11 meV (8%), and its energies relative to the terrace by up to 11 meV. The values' own mesh usually errs by much less.", "log10_of_the_ratio_of_the_best_step_site's_occupancy_to_the_best_terrace_site's": {"25 °C": {"r²SCAN+rVV10": 1.3, "PBEsol": 2.4, "RPBE": 1.4}, "200 °C": {"r²SCAN+rVV10": 0.8, "PBEsol": 1.5, "RPBE": 0.9}, "400 °C": {"r²SCAN+rVV10": 0.6, "PBEsol": 1.0, "RPBE": 0.6}}, "change_in_the_step's_energy_at_this_coverage_meV_per_ang": {"r²SCAN+rVV10": -9, "PBEsol": -17, "RPBE": -10}, "clean_step_energy_from_thicker_slabs_meV_per_ang": {"r²SCAN+rVV10": 237, "PBEsol": 239, "RPBE": 188}, "sites": [{"site": 1, "place": "on the terrace", "nearest_atoms": "1 Ir of the terrace at 1.60 Å", "above_the_terrace's_plane_ang": 1.6, "energy_relative_to_the_lowest_on_the_terrace_eV": {"r²SCAN+rVV10": 0.0, "PBEsol": 0.0, "RPBE": 0.0}, "change_in_the_work_function_eV": {"PBEsol": -0.02}, "neighbours_from_the_guest_ang": ["Ir 0.00 0.03 -1.60", "Ir 1.36 -2.31 -1.67", "Ir -1.36 -2.31 -1.67", "Ir 2.72 0.02 -1.67", "Ir -2.72 0.02 -1.67", "Ir 1.36 2.37 -1.68", "Ir -1.36 2.37 -1.68"]}, {"site": 2, "place": "on the terrace, in an fcc hollow", "nearest_atoms": "3 Ir of the terrace at 1.90 to 1.91 Å", "above_the_terrace's_plane_ang": 0.98, "energy_relative_to_the_lowest_on_the_terrace_eV": {"r²SCAN+rVV10": 0.08, "PBEsol": 0.0, "RPBE": 0.09}, "change_in_the_work_function_eV": {"PBEsol": -0.03}}, {"site": 3, "place": "on the terrace, in an hcp hollow", "nearest_atoms": "3 Ir of the terrace at 1.88 to 1.89 Å", "above_the_terrace's_plane_ang": 0.97, "energy_relative_to_the_lowest_on_the_terrace_eV": {"r²SCAN+rVV10": 0.13, "PBEsol": 0.03, "RPBE": 0.11}}, {"site": 4, "place": "on the terrace", "nearest_atoms": "2 Ir of the terrace at 1.80 Å", "above_the_terrace's_plane_ang": 1.12, "energy_above_this_place's_lowest_in_the_relaxations_eV": {"PBEsol": 0.06}}, {"site": 5, "place": "at the step", "nearest_atoms": "2 Ir of the edge at 1.78 Å", "beyond_the_edge_ang": 0.35, "above_the_edge_ang": 0.93, "energy_relative_to_the_lowest_on_the_terrace_eV": {"r²SCAN+rVV10": -0.08, "PBEsol": -0.14, "RPBE": -0.08}, "neighbours_from_the_guest_ang": ["Ir 1.40 -0.47 -1.00", "Ir -1.40 -0.47 -1.00", "Ir 0.00 -2.76 -1.01", "Ir 0.00 0.48 -3.09"]}, {"site": 6, "place": "at the step", "nearest_atoms": "1 Ir of the edge at 1.61 Å", "beyond_the_edge_ang": 0.0, "above_the_edge_ang": 1.54, "energy_relative_to_the_lowest_on_the_terrace_eV": {"r²SCAN+rVV10": -0.04, "PBEsol": -0.04, "RPBE": -0.04}}, {"site": 7, "place": "at the step, in an hcp hollow", "nearest_atoms": "1 Ir of the edge at 1.84 Å and 2 Ir of the terrace at 1.94 Å", "beyond_the_edge_ang": -1.59, "above_the_edge_ang": 1.03, "energy_above_this_place's_lowest_in_the_relaxations_eV": {"PBEsol": 0.24}}, {"site": 8, "place": "at the step, in an fcc hollow", "nearest_atoms": "2 Ir of the terrace at 1.88 Å and 1 Ir of the foot at 1.92 Å", "beyond_the_edge_ang": 2.47, "above_the_edge_ang": -1.19, "energy_above_this_place's_lowest_in_the_relaxations_eV": {"PBEsol": 0.37}}], "clean_slab_in_PBEsol": {"work_function_eV": 5.41, "atom_of_the_terrace": {"neighbours_within_3.3_ang": 9, "filled_d_states'_centre_relative_to_the_Fermi_level_eV": -3.15}, "atom_of_the_foot": {"neighbours_within_3.3_ang": 11, "filled_d_states'_centre_relative_to_the_Fermi_level_eV": -3.54}, "atom_of_the_edge": {"neighbours_within_3.3_ang": 7, "filled_d_states'_centre_relative_to_the_Fermi_level_eV": -2.91}}, "bulk_lattices_ang": {"r²SCAN+rVV10": {"a": 3.848}, "PBEsol": {"a": 3.835}, "RPBE": {"a": 3.888}}, "doubts": ["Some of these results are doubtful; see the notes after them."], "notes_on_the_results": {"doubts": ["The single points leave forces of up to 0.41 eV/Å in RPBE, so relaxing further in that method would change the energy more than usual."]}, "run_times": ["r²SCAN+rVV10 fit of a bulk lattice, in VASP (1 atoms): 113 s on 16 vCPUs (AMD EPYC).", "PBEsol fit of a bulk lattice, in VASP (1 atoms): 34 s on 16 vCPUs (AMD EPYC).", "RPBE fit of a bulk lattice, in VASP (1 atoms): 33 s on 16 vCPUs (AMD EPYC).", "PBEsol relaxation of a slab, in VASP (27 atoms): 611 s on 16 vCPUs (AMD EPYC).", "PBEsol relaxation of a slab, in VASP, 11 runs (82 atoms): 381 to 3,308 s each on 32 vCPUs (AMD EPYC, Intel Xeon).", "PBEsol relaxation of a slab, in VASP, which ended unfinished, 5 runs (82 atoms): 1,164 to 1,692 s each on 32 vCPUs (AMD EPYC, Intel Xeon).", "PBEsol single point of a slab, in VASP, 7 runs (81 to 82 atoms): 736 to 1,990 s each on 32 vCPUs (AMD EPYC).", "r²SCAN+rVV10 single point of a slab, in VASP, 5 runs (82 atoms): 1,197 to 3,026 s each on 32 vCPUs (AMD EPYC, Intel Xeon).", "RPBE single point of a slab, in VASP, 5 runs (82 atoms): 866 to 1,304 s each on 32 vCPUs (AMD EPYC)."]}